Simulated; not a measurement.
{"series": "Guests at the (11-24)[1-100] symmetric tilt boundary of Ru (hcp)", "what_changes": "the guest", "about": "These values are gathered from the members' own records, and the series may have further members that aren't given here. A pair of members is compared in the methods that have both. The methods disagree on it if two put it in opposite orders, each by more than any stated margin, and it's otherwise too close to tell if one is within that margin. Signs are counted likewise. A percentage is null where the mean size is within the margin. Agreement between methods doesn't show that they're right.", "quantities": [{"quantity": "segregation energy, in eV: the guest's lowest form at the boundary less its lowest in the bulk, so negative where it's bound", "methods_and_checks": [{"for": ["H", "B", "C", "N", "O", "F", "Mg", "Al", "Si", "P", "S", "Cl", "Ti", "Ni", "Cu", "Zn", "Ge", "Zr", "Mo", "Ag", "In", "Sn", "Ta", "W"], "about": "r²SCAN relaxations, from a learned potential's search, with the other methods as single points on those structures, scaled to their own lattices. They're at 0 K, with one guest in a small periodic cell. In our tests on 14 cases in metals, twice the area moved the lowest segregation energy by 0.04 eV on average (6% of the mean size, and at most 0.20 eV), and the change in the work of separation by 0.05 eV on average (5% of the mean size, and at most 0.39 eV). Harder searches on other potentials found a form over 0.05 eV lower, in the bulk or at the boundary, in none of 40 random cases, and on the faces in 1 of 40. This sort missed its lab check, of segregation energies in metals. Differences between guests' enthalpies in one metal were off by 0.43 eV, or 139% of their measured size. The median of three of our higher-energy boundaries stood for a polycrystal. Ours is the lowest site's energy at 0 K, while a measurement is made hot, and averages over many sites."}, {"for": ["Cr", "Mn", "Co"], "about": "r²SCAN relaxations, from a learned potential's search, with the other methods as single points on those structures, scaled to their own lattices. They're at 0 K, with one guest in a small periodic cell. In our tests on 14 cases in metals, twice the area moved the lowest segregation energy by 0.04 eV on average (6% of the mean size, and at most 0.20 eV), and the change in the work of separation by 0.05 eV on average (5% of the mean size, and at most 0.39 eV). Harder searches on other potentials found a form over 0.05 eV lower, in the bulk or at the boundary, in none of 40 random cases, and on the faces in 1 of 40. This sort missed its lab check, of segregation energies in metals. Differences between guests' enthalpies in one metal were off by 0.43 eV, or 139% of their measured size. The median of three of our higher-energy boundaries stood for a polycrystal. Ours is the lowest site's energy at 0 K, while a measurement is made hot, and averages over many sites."}], "members": [{"member": "H", "r²SCAN": -0.4, "PBEsol": -0.4, "RPBE": -0.36}, {"member": "B", "r²SCAN": -2.31, "PBEsol": -2.52, "RPBE": -2.11}, {"member": "C", "r²SCAN": -1.43, "PBEsol": -1.47, "RPBE": -1.26}, {"member": "N", "r²SCAN": -1.81, "PBEsol": -1.83, "RPBE": -1.67}, {"member": "O", "r²SCAN": -1.96, "PBEsol": -2.09, "RPBE": -1.83}, {"member": "F", "r²SCAN": -1.88, "PBEsol": -1.96, "RPBE": -1.76}, {"member": "Mg"}, {"member": "Al"}, {"member": "Si", "r²SCAN": -1.17, "PBEsol": -1.16, "RPBE": -1.13}, {"member": "P", "r²SCAN": -2.22, "PBEsol": -2.22, "RPBE": -2.13}, {"member": "S", "r²SCAN": -2.37, "PBEsol": -2.51, "RPBE": -2.22}, {"member": "Cl", "r²SCAN": -1.89, "PBEsol": -1.93, "RPBE": -1.71}, {"member": "Ti", "r²SCAN": -0.37, "PBEsol": -0.42, "RPBE": -0.38}, {"member": "Cr", "r²SCAN": -0.32, "PBEsol": -0.42, "RPBE": -0.36}, {"member": "Mn", "r²SCAN": -0.4}, {"member": "Co", "r²SCAN": -0.41, "PBEsol": -0.36, "RPBE": -0.31}, {"member": "Ni", "r²SCAN": -0.37, "PBEsol": -0.41, "RPBE": -0.34}, {"member": "Cu"}, {"member": "Zn"}, {"member": "Ge", "PBEsol": -1.08, "RPBE": -0.98}, {"member": "Zr", "r²SCAN": -1.13, "PBEsol": -1.2, "RPBE": -1.07}, {"member": "Mo", "r²SCAN": -0.16, "PBEsol": -0.17, "RPBE": -0.13}, {"member": "Ag", "r²SCAN": -1.25, "PBEsol": -1.2, "RPBE": -1.19}, {"member": "In", "r²SCAN": -1.31, "PBEsol": -1.35, "RPBE": -1.26}, {"member": "Sn", "r²SCAN": -1.13, "PBEsol": -1.18, "RPBE": -1.08}, {"member": "Ta", "r²SCAN": -0.42, "RPBE": -0.42}, {"member": "W", "r²SCAN": -0.1, "PBEsol": -0.13, "RPBE": -0.08}]}, {"quantity": "change in the ideal work of separation, in eV for each guest, when the boundary is parted into two free faces, with the guest in its lowest form on or just under either face", "methods_and_checks": [{"for": ["H", "B", "C", "N", "O", "F", "Mg", "Al", "Si", "P", "S", "Cl", "Ti", "Ni", "Cu", "Zn", "Ge", "Zr", "Mo", "Ag", "In", "Sn", "Ta", "W"], "about": "r²SCAN relaxations, from a learned potential's search, with the other methods as single points on those structures, scaled to their own lattices. They're at 0 K, with one guest in a small periodic cell. In our tests on 14 cases in metals, twice the area moved the lowest segregation energy by 0.04 eV on average (6% of the mean size, and at most 0.20 eV), and the change in the work of separation by 0.05 eV on average (5% of the mean size, and at most 0.39 eV). Harder searches on other potentials found a form over 0.05 eV lower, in the bulk or at the boundary, in none of 40 random cases, and on the faces in 1 of 40. This sort passed its lab check, of the sign of a guest's effect on cohesion in metals. Most of those measurements are loose, and the size of the change is unchecked."}, {"for": ["Cr", "Mn", "Co"], "about": "r²SCAN relaxations, from a learned potential's search, with the other methods as single points on those structures, scaled to their own lattices. They're at 0 K, with one guest in a small periodic cell. In our tests on 14 cases in metals, twice the area moved the lowest segregation energy by 0.04 eV on average (6% of the mean size, and at most 0.20 eV), and the change in the work of separation by 0.05 eV on average (5% of the mean size, and at most 0.39 eV). Harder searches on other potentials found a form over 0.05 eV lower, in the bulk or at the boundary, in none of 40 random cases, and on the faces in 1 of 40. This sort passed its lab check, of the sign of a guest's effect on cohesion in metals. Most of those measurements are loose, and the size of the change is unchecked."}], "members": [{"member": "H", "note": "In r²SCAN, on the faces, the cell without the guest is magnetic, which may be an artefact.", "PBEsol": -0.44, "RPBE": -0.5}, {"member": "B", "note": "In r²SCAN, on the faces, the cell without the guest is magnetic, which may be an artefact.", "r²SCAN": 0.36, "PBEsol": 0.48, "RPBE": 0.41}, {"member": "C", "note": "In r²SCAN, on the faces, the cell without the guest is magnetic, which may be an artefact.", "r²SCAN": -0.39, "PBEsol": -0.38, "RPBE": -0.42}, {"member": "N", "note": "In r²SCAN, on the faces, the cell without the guest is magnetic, which may be an artefact.", "r²SCAN": -0.93, "PBEsol": -0.95}, {"member": "O", "note": "In r²SCAN, on the faces, the cell without the guest is magnetic, which may be an artefact.", "r²SCAN": -2.17, "PBEsol": -2.29, "RPBE": -2.33}, {"member": "F", "note": "In r²SCAN, on the faces, the cell without the guest is magnetic, which may be an artefact.", "r²SCAN": -3.76, "PBEsol": -3.99, "RPBE": -3.9}, {"member": "Mg", "note": "In r²SCAN, on the faces, the cell without the guest is magnetic, which may be an artefact.", "r²SCAN": -1.46, "PBEsol": -1.73, "RPBE": -1.3}, {"member": "Al", "note": "In r²SCAN, on the faces, the cell without the guest is magnetic, which may be an artefact.", "r²SCAN": -0.89, "PBEsol": -1.06, "RPBE": -0.78}, {"member": "Si", "note": "In r²SCAN, on the faces, the cell without the guest is magnetic, which may be an artefact.", "r²SCAN": -0.78, "PBEsol": -0.87, "RPBE": -0.7}, {"member": "P", "note": "In r²SCAN, on the faces, the cell without the guest is magnetic, which may be an artefact.", "r²SCAN": -1.2, "PBEsol": -1.13, "RPBE": -1.07}, {"member": "S", "note": "In r²SCAN, on the faces, the cell without the guest is magnetic, which may be an artefact.", "r²SCAN": -2.48, "PBEsol": -2.2, "RPBE": -2.43}, {"member": "Cl", "note": "In r²SCAN, on the faces, the cell without the guest is magnetic, which may be an artefact.", "r²SCAN": -4.82, "PBEsol": -4.55, "RPBE": -4.81}, {"member": "Ti", "note": "In r²SCAN, on the faces, the cell without the guest is magnetic, which may be an artefact.", "r²SCAN": -0.46, "PBEsol": -0.61, "RPBE": -0.38}, {"member": "Cr", "note": "In r²SCAN, on the faces, the cell without the guest is magnetic, which may be an artefact.", "r²SCAN": -0.44, "PBEsol": 0.26, "RPBE": 0.02}, {"member": "Mn", "r²SCAN": -0.83}, {"member": "Co", "note": "In r²SCAN, on the faces, the cell without the guest is magnetic, which may be an artefact.", "r²SCAN": -0.57, "PBEsol": -0.23, "RPBE": -0.34}, {"member": "Ni", "note": "In r²SCAN, on the faces, the cell without the guest is magnetic, which may be an artefact.", "r²SCAN": -0.53, "PBEsol": -0.62, "RPBE": -0.62}, {"member": "Cu", "note": "In r²SCAN, on the faces, the cell without the guest is magnetic, which may be an artefact.", "r²SCAN": -0.91, "PBEsol": -1.08, "RPBE": -0.96}, {"member": "Zn", "note": "In r²SCAN, on the faces, the cell without the guest is magnetic, which may be an artefact.", "r²SCAN": -1.15, "PBEsol": -1.34, "RPBE": -1.16}, {"member": "Ge", "note": "In r²SCAN, on the faces, the cell without the guest is magnetic, which may be an artefact.", "r²SCAN": -1.57, "PBEsol": -1.68, "RPBE": -1.57}, {"member": "Zr", "note": "In r²SCAN, on the faces, the cell without the guest is magnetic, which may be an artefact.", "r²SCAN": -0.8, "PBEsol": -0.94, "RPBE": -0.63}, {"member": "Mo", "note": "In r²SCAN, on the faces, the cell without the guest is magnetic, which may be an artefact.", "r²SCAN": -0.07, "PBEsol": -0.08, "RPBE": -0.1}, {"member": "Ag", "note": "In r²SCAN, on the faces, the cell without the guest is magnetic, which may be an artefact.", "r²SCAN": -1.4, "PBEsol": -1.48, "RPBE": -1.5}, {"member": "In", "note": "In r²SCAN, on the faces, the cell without the guest is magnetic, which may be an artefact.", "r²SCAN": -1.69, "PBEsol": -1.92, "RPBE": -1.77}, {"member": "Sn", "note": "In r²SCAN, on the faces, the cell without the guest is magnetic, which may be an artefact.", "r²SCAN": -2.03, "PBEsol": -2.2, "RPBE": -2.02}, {"member": "Ta", "note": "In r²SCAN, on the faces, the cell without the guest is magnetic, which may be an artefact.", "r²SCAN": 0.0, "PBEsol": 0.02, "RPBE": -0.02}, {"member": "W", "note": "In r²SCAN, on the faces, the cell without the guest is magnetic, which may be an artefact.", "r²SCAN": -0.13, "PBEsol": -0.13, "RPBE": -0.16}]}]}